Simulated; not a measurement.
{"property": "nucleation of a metal on a surface: a small cluster, flat against heaped", "metal": "Sn", "atoms": 3, "substrate": "bare AlN(10-10)", "series": ["Sn clusters on bare AlN(10-10), by the number of atoms", "Clusters of 3 atoms on bare AlN(10-10), by the metal", "Clusters of 3 Sn atoms, by the substrate"], "slab": "The slab was cut from the bulk crystal, with 4 bilayers and a bare, relaxed back. The lowest 2 are held. Its cell has 96 atoms.", "method": "Plane-wave PAW DFT, with a dipole correction, a 2×2 k-mesh and 0.03 eV of Gaussian smearing, from which the energies are extrapolated to none. r²SCAN+rVV10 (cutoff 510 eV) chose the structures. PBEsol (510 eV) and rev-vdW-DF2 (510 eV) relaxed those again wherever they give a value, with no wider search. All are on r²SCAN+rVV10's lattice. In the DFT code each final energy had a search for lower electronic states with collinear spins, which doesn't try every magnetic order. There is no spin–orbit, zero-point or thermal term, and no vibrations were calculated. The free atom is in each method's lowest state, which needn't be the real atom's.", "search": "The learned potentials PET-MAD-S v1.6.0 and PET-OMat-S v1.0.0 (with D3) and a third one relaxed 410 random, grown and altered starts, and any that split or came within 4.3 Å of its periodic image was dropped. r²SCAN+rVV10 at 450 eV on a 1×1 k-mesh shifted off Γ began to relax 17 of their low structures, and went on with 7, of which 4 had the full settings. A potential also chose some of the relaxations' steps, but every structure here ends on DFT's own forces (at most 0.06 eV/Å, or 0.08 in the other relaxed methods).", "definitions": "A cluster is heaped if an atom sits on top of others, or stands over 1.2 Å above one and clearly further from the slab, so an upright one counts. Any other is called flat, and can be tilted, puckered or even three-dimensional. Either may be a saddle. One under which a bond of the slab has parted counts apart, as reacted. Reactions, alloying and defects weren't searched for. But for their difference, the energies are of the lower of flat and heaped, and a positive binding is a gain.", "known_errors": "This method missed our own marks against measurements. In r²SCAN+rVV10, dimers' binding on metals had a median error of 47% (0.09 eV; always guessing the measured median gives 34%), too strong in 6 of 14, with the right sign in 10 of 11 changes over 0.1 eV. Lone atoms' binding, nearly all on metals, had a median error of 26% (0.53 eV; always guessing the measured median gives 15%), too strong in 21 of 26, with the right sign in 48 of 62 changes over 0.1 eV. Whether the flat cluster of six is the lower gave the observed wetting in 50 of 59 pairs, and wrongly said 'wets' in 9 and 'does not wet' in 0, while guessing that metals alone are wetted gets 50. No nitride, silica or passivated face was among these. A search of twice the effort from another seed, on 25 random pairs of this sort, ended over 0.1 eV lower for 8 of 129 structures and as much higher for 1 (by at most 1.2 eV, or 11% of that one's binding against free atoms). It found 6 forms that the first hadn't, and missed 3. With a denser mesh (and a metal one layer thicker) or a wider sheet, the binding per atom of 12 clusters of four against free atoms moved by at most 0.09 eV (2%). Heaped less flat moved by at most 0.11 eV (10% of its mean size), but for one case whose new search missed the lowest heap, by 2.0 eV.", "doubts": ["Some of these results are doubtful; see the notes after them."], "energies_eV": {"heaped less flat, for the whole cluster (positive if flat is lower)": {"r²SCAN+rVV10": 1.25, "PBEsol": 1.21, "rev-vdW-DF2": 1.21}, "binding per atom, against lone adatoms": {"r²SCAN+rVV10": 0.51, "PBEsol": 0.47, "rev-vdW-DF2": 0.45}, "binding of the last atom, against a lone adatom": {"r²SCAN+rVV10": 0.93, "PBEsol": 0.94, "rev-vdW-DF2": 0.89}, "binding per atom, against free atoms": {"r²SCAN+rVV10": 3.36, "PBEsol": 3.48, "rev-vdW-DF2": 3.3}}, "agreement_on_the_sign": {"heaped less flat, for the whole cluster (positive if flat is lower)": "all 3 methods agree", "binding per atom, against lone adatoms": "all 3 methods agree"}, "structures_in_r²SCAN+rVV10": {"surface_cell_ang": [[10.56, 0.0], [-4.69, 8.77]], "flat": {"shape": "a line", "raised_atoms": 0, "distances_between_neighbours_ang": [2.92, 2.92], "each_atom's_nearest_in_the_slab_ang": ["N 2.25", "N 2.29", "N 2.29"], "heights_over_the_clean_slab's_highest_atom_but_H_ang": [1.98, 2.08, 2.08], "largest_move_of_a_slab_atom_but_H_ang": 0.26, "bader_charge_e": 0.08, "atoms'_Hirshfeld_moments_muB": [0.0, 0.3, -0.3], "moment_of_the_cell_muB": 0.0, "highest_filled_and_lowest_empty_level_on_the_mesh_from_the_vacuum_eV": [-4.65, -3.74], "binding_within_the_cluster_lifted_off_and_frozen_eV": 4.63, "binding_of_that_frozen_cluster_to_the_slab_eV": 5.44, "distance_to_its_periodic_image_ang": 6.1, "atoms_from_its_middle_ang": ["Sn 0.01 -0.01 -0.07", "Sn 2.57 1.38 0.03", "Sn -2.58 -1.37 0.03"], "nearest_slab_atoms_ang": ["N 0.49 -0.92 -2.07", "N 3.20 0.54 -2.00", "N -2.23 -2.36 -2.00", "Al -1.01 1.90 -2.04", "Al -3.72 0.45 -1.99", "Al 1.69 3.34 -1.99", "Al 1.56 0.39 -2.90", "Al -1.19 -1.07 -2.90", "Al 4.34 1.83 -2.82", "Al -3.94 -2.59 -2.82"]}, "heaped": {"shape": "planar", "raised_atoms": 1, "distances_between_neighbours_ang": [2.66, 2.9, 2.98], "each_atom's_nearest_in_the_slab_ang": ["N 2.17", "Al 2.74", "N 4.68"], "heights_over_the_clean_slab's_highest_atom_but_H_ang": [1.91, 2.75, 4.64], "largest_move_of_a_slab_atom_but_H_ang": 0.26, "bader_charge_e": -0.12, "atoms'_Hirshfeld_moments_muB": [0.0, 0.0, 0.0], "moment_of_the_cell_muB": 0.0, "highest_filled_and_lowest_empty_level_on_the_mesh_from_the_vacuum_eV": [-5.16, -3.27], "binding_within_the_cluster_lifted_off_and_frozen_eV": 5.54, "binding_of_that_frozen_cluster_to_the_slab_eV": 3.29, "distance_to_its_periodic_image_ang": 7.1, "atoms_from_its_middle_ang": ["Sn -0.61 1.13 -1.19", "Sn 0.74 -1.39 -0.35", "Sn -0.14 0.27 1.54"], "nearest_slab_atoms_ang": ["N -0.15 0.27 -3.14", "Al 0.73 -1.38 -3.08", "Al -1.65 3.09 -3.14", "Al -1.83 0.05 -3.95", "Al 0.97 1.55 -3.95"]}}, "lone_adatom": {"binding_against_the_free_atom_eV": {"r²SCAN+rVV10": 2.85, "PBEsol": 3.0, "rev-vdW-DF2": 2.85}, "in_r²SCAN+rVV10": {"each_atom's_nearest_in_the_slab_ang": ["N 2.37, N 2.38"], "heights_over_the_clean_slab's_highest_atom_but_H_ang": [1.84], "largest_move_of_a_slab_atom_but_H_ang": 0.22, "bader_charge_e": 0.22, "atoms'_Hirshfeld_moments_muB": [0.0], "moment_of_the_cell_muB": 0.0, "highest_filled_and_lowest_empty_level_on_the_mesh_from_the_vacuum_eV": [-4.46, -3.0]}}, "free_atom's_unpaired_electrons": {"r²SCAN+rVV10": 2.0, "PBEsol": 2.0, "rev-vdW-DF2": 2.0, "HSE06+D3(BJ)": 2.0}, "clean_slab_in_r²SCAN+rVV10": {"band_edges_from_the_vacuum_on_a_2x2_mesh_through_Gamma_eV": [-5.83, -2.68]}, "other_runs": "Those of the lone adatom, the clean slab and the other references are in this pair's record of two atoms, and each smaller cluster's in its own.", "notes_on_the_results": {"doubts": ["The program questioned the state or energy of the free atom in PBEsol (fractionally_occupied_shell) and the free atom in rev-vdW-DF2 (fractionally_occupied_shell)."]}, "run_times": ["relaxations with a learned potential, and not DFT, 4 runs (99 atoms): 1 to 13 s each on one shared H100.", "search for a cluster's structures on the learned potential PET-MAD-S v1.6.0 (99 atoms): 347 s on 8 vCPUs (Intel Xeon).", "search for a cluster's structures on the learned potential PET-OMat-S v1.0.0 (99 atoms): 489 s on 8 vCPUs (AMD EPYC).", "r²SCAN+rVV10 points of a first look at a cluster, in the DFT code, 12 runs (99 atoms): 87 to 333 s each on 8 vCPUs (AMD EPYC 9755, Intel Xeon).", "r²SCAN+rVV10 points of a first look at a cluster (first steps chosen on PET-MAD-S v1.6.0, corrected to them), in the DFT code, 3 runs (99 atoms): 110 to 447 s each on 8 vCPUs (AMD EPYC 9755, Intel Xeon).", "r²SCAN+rVV10 points of a first look at a cluster (first steps chosen on PET-OMat-S v1.0.0, corrected to them), in the DFT code, 2 runs (99 atoms): 115 to 171 s each on 8 vCPUs (AMD EPYC 9755).", "r²SCAN+rVV10 points that relax a cluster, in the DFT code, 2 runs (99 atoms): 22 to 637 s each on 8 vCPUs (AMD EPYC 9755, Intel Xeon).", "r²SCAN+rVV10 points that relax a cluster (first steps chosen on PET-OMat-S v1.0.0, corrected to them), in the DFT code (99 atoms): 838 s on 8 vCPUs (Intel Xeon).", "r²SCAN+rVV10 points that relax a cluster, with the search for lower states (first steps chosen on PET-OMat-S v1.0.0, corrected to them), in the DFT code (99 atoms): 411 s on 16 vCPUs (Intel Xeon).", "r²SCAN+rVV10 points that relax a cluster (first steps chosen on PET-MAD-S v1.6.0, corrected to them), in the DFT code (99 atoms): 88 s on 8 vCPUs (Intel Xeon).", "r²SCAN+rVV10 points that relax a cluster, with the search for lower states, in the DFT code, 2 runs (99 atoms): 214 to 293 s each on 16 vCPUs (Intel Xeon).", "r²SCAN+rVV10 points that relax a cluster, with the search for lower states (first steps chosen on PET-MAD-S v1.6.0, corrected to them), in the DFT code (99 atoms): 278 s on 16 vCPUs (AMD EPYC).", "PBEsol points that relax a cluster, with the search for lower states (first steps chosen on PET-OMat-S v1.0.0, corrected to them), in the DFT code (99 atoms): 121 s on 16 vCPUs (AMD EPYC).", "rev-vdW-DF2 points that relax a cluster, with the search for lower states (first steps chosen on PET-OMat-S v1.0.0, corrected to them), in the DFT code (99 atoms): 291 s on 16 vCPUs (Intel Xeon).", "r²SCAN+rVV10 single points of a cluster lifted off its slab, with the search for lower states, in the DFT code, 2 runs (3 atoms): 108 to 144 s each on 8 vCPUs (AMD EPYC 9755).", "PBEsol points that relax a cluster, with the search for lower states, in the DFT code (99 atoms): 75 s on 16 vCPUs (Intel Xeon 6975P-C).", "rev-vdW-DF2 points that relax a cluster, with the search for lower states, in the DFT code (99 atoms): 157 s on 16 vCPUs (Intel Xeon 6975P-C)."]}